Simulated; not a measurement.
{"material": "amorphous Si₄₁Ta₃₆Mg₂₃ oxynitride with 7% N", "family": "silicate, aluminate and oxynitride glasses", "design": {"Al": 0, "Mg": 23, "Sr": 0, "La": 0, "Y": 0, "Sc": 0, "Ta": 36, "Ti": 0, "nitrogen": 7}, "nominal_atomic_percent": {"Si": 14.22, "Ta": 12.48, "Mg": 7.97, "O": 60.75, "N": 4.57}, "method": "One small cell of this glass, which a learned potential quenched from the melt. r²SCAN in the DFT code relaxed the atoms without spin, in a cell whose volume the potential had set, and HSE06 was run on the result. A gap lies between a cell's highest filled and lowest empty levels at Γ, so tail and defect states count. The formation energy is from the elements' crystals and O₂ and N₂ molecules, with no correction. The quench is many orders of magnitude faster than any real melt's, and the glass has no hydrogen or pores, so a deposited film may be denser or lighter. This composition may crystallise, unmix or lose nitrogen when it is really melted.", "check_against_measurements": "None of these values has been checked against measurements.", "atoms_in_the_cell": {"Mg": 7, "N": 4, "O": 48, "Si": 11, "Ta": 10}, "shows_crystalline_order": false, "formation_energy_ev_per_atom": -2.77, "r2scan_gap_ev": 3.445, "hse06_gap_ev": 4.431, "relaxation": {"converged": true, "steps": 13, "energy_change_ev": -0.383, "largest_force_left_ev_per_angstrom": 0.036}, "structure_from_the_learned_potential": {"cubic_cell_side_angstrom": 10.363, "positions_angstrom": {"Mg": [[2.314, 9.003, 6.039], [5.577, 2.96, 8.191], [9.319, 2.256, 7.278], [9.603, 5.299, 7.265], [0.384, 10.174, 3.766], [6.202, 3.241, 1.206], [6.456, 6.626, 8.604]], "N": [[8.199, 8.793, 2.103], [9.186, 6.235, 2.413], [6.684, 1.354, 1.922], [2.488, 3.579, 4.491]], "O": [[0.214, 4.363, 0.836], [8.761, 0.217, 7.345], [4.952, 4.691, 1.594], [2.166, 2.96, 9.389], [0.63, 6.175, 8.803], [6.196, 6.936, 6.531], [3.386, 0.275, 5.807], [0.6, 8.352, 2.64], [2.288, 2.643, 1.741], [2.048, 8.223, 9.785], [2.757, 5.489, 0.1], [6.912, 2.072, 5.428], [5.937, 0.953, 7.673], [6.874, 7.527, 4.137], [9.903, 3.747, 8.727], [4.902, 1.252, 3.943], [9.752, 0.843, 2.449], [2.971, 0.361, 9.497], [4.037, 0.673, 1.563], [4.207, 2.479, 6.563], [0.839, 5.536, 6.137], [3.908, 5.761, 5.774], [0.949, 2.102, 6.764], [4.728, 7.192, 9.701], [8.096, 5.516, 8.741], [2.338, 7.704, 4.571], [4.902, 2.672, 10.083], [5.422, 4.924, 7.842], [0.377, 9.619, 5.675], [5.654, 9.38, 2.804], [3.569, 8.631, 7.481], [8.711, 3.861, 6.085], [1.652, 5.845, 3.139], [1.65, 1.304, 4.003], [9.968, 7.854, 0.257], [0.169, 3.439, 3.216], [7.55, 2.814, 8.625], [5.486, 9.782, 9.728], [6.159, 9.524, 5.749], [6.038, 7.107, 1.629], [6.223, 4.597, 5.285], [0.04, 8.557, 8.021], [3.214, 7.539, 2.009], [8.032, 3.927, 0.615], [7.829, 3.735, 3.475], [7.314, 8.407, 8.43], [8.349, 0.348, 10.069], [8.524, 8.232, 6.075]], "Si": [[1.636, 2.772, 3.218], [5.4, 5.477, 6.343], [7.477, 3.573, 5.073], [8.344, 4.027, 9.333], [1.951, 7.44, 3.014], [6.692, 8.145, 2.651], [9.593, 9.274, 6.779], [5.314, 0.57, 2.532], [9.549, 7.732, 1.836], [0.572, 7.739, 9.327], [6.95, 8.097, 5.642]], "Ta": [[2.209, 5.471, 4.969], [3.307, 1.875, 0.231], [2.463, 2.007, 5.777], [1.278, 4.569, 9.763], [8.245, 0.346, 1.581], [9.193, 4.424, 2.25], [4.339, 6.302, 1.021], [5.357, 0.926, 5.778], [3.758, 8.948, 9.219], [7.098, 10.164, 8.717]]}}, "structure_relaxed_by_dft": {"cubic_cell_side_angstrom": 10.363, "positions_angstrom": {"Mg": [[2.314, 8.995, 6.049], [5.55, 2.948, 8.165], [9.375, 2.235, 7.333], [9.653, 5.225, 7.217], [0.301, 10.195, 3.801], [6.205, 3.308, 1.004], [6.516, 6.645, 8.609]], "N": [[8.296, 8.639, 2.111], [9.323, 6.156, 2.479], [6.603, 1.595, 1.929], [2.51, 3.576, 4.467]], "O": [[0.239, 4.31, 0.84], [8.772, 0.245, 7.406], [4.971, 4.746, 1.369], [2.214, 2.992, 9.371], [0.639, 6.12, 8.72], [6.178, 6.957, 6.574], [3.325, 0.282, 5.856], [0.652, 8.357, 2.655], [2.312, 2.602, 1.732], [2.041, 8.189, 9.687], [2.65, 5.558, 0.179], [6.824, 2.077, 5.384], [5.939, 0.929, 7.671], [6.782, 7.537, 4.159], [9.901, 3.715, 8.733], [4.789, 1.118, 3.958], [9.467, 0.809, 2.623], [2.929, 0.348, 9.429], [4.029, 0.591, 1.517], [4.218, 2.507, 6.54], [0.851, 5.528, 6.047], [3.897, 5.733, 5.855], [0.996, 2.118, 6.793], [4.751, 7.189, 9.658], [8.128, 5.515, 8.654], [2.403, 7.726, 4.586], [4.863, 2.564, 10.026], [5.448, 4.93, 7.905], [0.361, 9.612, 5.714], [6.138, 9.634, 2.635], [3.642, 8.65, 7.475], [8.708, 3.753, 6.13], [1.784, 5.873, 3.102], [1.611, 1.296, 4.0], [10.034, 7.706, 0.257], [0.186, 3.423, 3.201], [7.497, 2.822, 8.679], [5.477, 9.78, 9.73], [6.106, 9.53, 5.709], [5.927, 7.164, 1.704], [6.249, 4.615, 5.359], [10.335, 8.51, 8.027], [3.24, 7.673, 1.987], [8.05, 4.034, 0.573], [7.864, 3.799, 3.545], [7.343, 8.464, 8.466], [8.276, 0.308, 10.238], [8.472, 8.303, 6.044]], "Si": [[1.651, 2.757, 3.201], [5.397, 5.481, 6.404], [7.471, 3.567, 5.104], [8.351, 4.043, 9.29], [2.026, 7.481, 3.03], [6.781, 8.1, 2.649], [9.556, 9.291, 6.807], [5.299, 0.709, 2.494], [9.65, 7.655, 1.844], [0.568, 7.662, 9.279], [6.896, 8.118, 5.658]], "Ta": [[2.256, 5.455, 4.936], [3.274, 1.818, 0.19], [2.463, 2.012, 5.766], [1.27, 4.554, 9.776], [7.986, 0.259, 1.742], [9.181, 4.37, 2.252], [4.289, 6.36, 0.957], [5.326, 0.938, 5.804], [3.749, 8.948, 9.212], [7.091, 10.202, 8.803]]}}, "run_times": ["a learned potential's quench at 7 K/ps in LAMMPS, 4 melts to a run, 4 runs (401 to 404 atoms): 2,762 to 2,803 s each on 4 vCPUs (AMD EPYC).", "a learned potential's quench of 6 small cells in LAMMPS (81 atoms): 350 s on 4 vCPUs (AMD EPYC).", "r²SCAN relaxation, 6 runs (77 to 82 atoms): 67 to 147 s each on 16 vCPUs (AMD EPYC, Intel Xeon).", "r²SCAN single point, 6 runs (77 to 82 atoms): 8 to 13 s each on 16 vCPUs (Intel Xeon).", "HSE06 single point, 6 runs (77 to 82 atoms): 22 to 29 s each on 16 vCPUs (Intel Xeon)."]}